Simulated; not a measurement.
{"material": "C2/m As₂Te₃(201) on I4/mmm Ca₂ZnN₂(001)", "family": "junctions of semiconductors and insulators", "design": {"substrate": "Ca2ZnN2", "film": "As2Te3", "fit": 1}, "method": "One abrupt interface between two stoichiometric slabs in vacuum, at 0 K, with the film strained to the substrate. Indices are on the axes of each space group's standard setting. Each crystal was relaxed beforehand in r²SCAN+rVV10 in VASP. The learned potential PET-MAD ranked its faces and endings, and with D3 chose the arrangement, and but for magnetic metals and some other magnets set the film's thinning and inner displacements and each slab's far face, which DFT holds as they are. r²SCAN+rVV10 in our DFT code (PAW, 480 eV, dipole correction) relaxed up to 6 Å on each side of the interface, and the same atoms of each slab alone, for up to three pairs of endings. The values are those of the pair with the highest work of separation less the cost of its two cuts, which is the potential's less what the bare slabs gain in DFT. Band edges are those of the unstrained bulk crystals in HSE06, plus any spin–orbit shift from r²SCAN in VASP, lined up by the atoms' potentials in each slab's middle, and followed to the interface along any field there.", "check_against_measurements": {"summary": "The valence offsets were compared with published measurements on 103 pairs, whatever face was measured, and the conduction offsets on 40, many of them derived from measured gaps. They were 0.91 and 0.93 eV off (root mean square). Half of the valence offsets were within 0.38 eV, but 19 missed by over 1 eV, and the worst by 3.9 eV. Sorted afterwards, those with a face that is said to be made neutral by a partly filled plane, or with a warning of a field, did no better than predicting no change, and those with a gap of over 6 eV were about 1.2 eV off. The work and the dipole are unchecked. About a fifth of the library was added after this comparison: most of its magnets, ordered alloys and semimetals, every crystal of over 24 atoms, and those with Pr, Nd or a noble gas.", "properties": {"valence offset": {"bar": "missed, with a mean error in a change of 0.92 eV, against a bar of 0.35 and 1.76 for predicting no change", "least_change_taken_as_resolved": "0.95 eV"}, "conduction offset": {"bar": "missed, with a mean error in a change of 0.70 eV, against a bar of 0.35 and 1.42 for predicting no change", "least_change_taken_as_resolved": "0.95 eV"}}}, "known_limit": "Our DFT code often warns that a k-mesh, which is shifted off Γ, lacks the crystal's symmetry. For 107 bulk crystals with that warning, the HSE06 gaps were within 0.1 eV of VASP's. Its effect on the slabs is untested.", "warnings": ["Spin–orbit coupling may close or invert As₂Te₃'s gap, which these edges don't allow for, so they may be out by a few tenths of an eV.", "Nothing tests how far the two crystals would react in time, or whether this interface could be grown. Other faces, endings or oxygen contents can give very different values."], "caution": "Some of these results are doubtful; see the notes after them.", "substrate": {"formula": "Ca2ZnN2", "space_group": "I4/mmm", "lattice_lengths_A": [3.563, 3.563, 12.53], "face": "(001)", "cells_in_the_ending": 1, "outer_planes_before_relaxing": "CaN, Zn at 2.0 Å", "on_the_relaxed_bare_face": "each element's outermost atom lies at a depth of 0.0 Å for Ca, 0.2 Å for N and 2.0 Å for Zn", "hse06_gap_eV": 1.6, "r2scan_rvv10_gap_without_spin_orbit_coupling_eV": 0.94, "spin_orbit_coupling_included": true, "bare_ionisation_energy_eV": 2.53, "bare_electron_affinity_eV": 0.93}, "film": {"formula": "As2Te3", "space_group": "C2/m", "lattice_lengths_A": [14.653, 4.022, 10.022], "face": "(201)", "cells_in_the_ending": 1, "outer_planes_before_relaxing": "Te, Te at 0.6 Å, AsTe at 1.3 Å, As at 1.9 Å", "on_the_relaxed_bare_face": "each element's outermost atom lies at a depth of 0.0 Å for Te and 1.4 Å for As", "note": "The lattice lengths are the unstrained crystal's, and the bare levels the strained film's.", "hse06_gap_eV": 0.67, "r2scan_rvv10_gap_without_spin_orbit_coupling_eV": 0.57, "spin_orbit_coupling_included": true, "bare_ionisation_energy_eV": 4.97, "bare_electron_affinity_eV": 4.31}, "fit": "2 cells of As₂Te₃(201) on 8 of Ca₂ZnN₂(001), with [010] along [2-10], in 101.6 Å² and 240 atoms; the film is strained by +0.6% and −2.5% in the plane and +1.5% along its normal", "values": {"valence_offset_eV": -0.36, "conduction_offset_eV": -1.29, "work_of_separation_J_per_m2": 0.48, "shortest_distance_across_A": 2.84, "interface_dipole_eV": 2.09, "alignment": "staggered (type II), with the lower conduction edge in As₂Te₃ and the higher valence edge in Ca₂ZnN₂"}, "standard_errors": {"valence_offset_eV": 0.2, "conduction_offset_eV": 0.2, "interface_dipole_eV": 0.2}, "definitions": {"valence_offset_eV": "The film's valence edge less the substrate's.", "conduction_offset_eV": "The film's conduction edge less the substrate's.", "work_of_separation_J_per_m2": "The energy to part the interface into two relaxed slabs, with the film still strained.", "shortest_distance_across_A": "The shortest distance between an atom of the substrate and one of the film.", "interface_dipole_eV": "How far joining raises the film's levels against the substrate's, from where a common vacuum level puts them.", "standard_errors": "Rough allowances for tied endings, a field in a slab, charge in r²SCAN's bands or a semimetal's gap on the k-mesh. They aren't statistical, and leave out the method's own error."}, "search": ["the learned potential PET-MAD, with D3's dispersion, relaxed 32 placings, and has a work of separation of 0.56 J/m² for this one", "Ca₂ZnN₂ ends, before relaxing and in one cell of its face, in CaN, Zn at 2.0 Å", "As₂Te₃ ends, before relaxing and in one cell of its face, in Te, Te at 0.6 Å, AsTe at 1.3 Å, As at 1.9 Å"], "other_endings": [], "bonding": "shortest distance across 2.84 Å (Te–N, the film's atom first); contacts within 1.17 times their covalent radii and 0.7 Å of both atoms' shortest: Te–Ca 5.9 per nm² at 3.18–3.55 Å", "structure": {"cell_A": [[3.563, 7.127, 0.0], [-10.69, 7.127, 0.0], [0.0, 0.0, 60.48]], "symbols": "Ca N Zn N Ca Ca N Zn N Ca Ca N Zn N Ca Ca N Zn N Ca Ca N Zn N Ca Ca N Zn N Ca Ca N Zn N Ca Ca N Zn N Ca Ca N Zn N Ca Ca N Zn N Ca Ca N Zn N Ca Ca N Zn N Ca Ca N Zn N Ca Ca N Zn N Ca Ca N Zn N Ca Ca N Zn N Ca Ca N Zn N Ca Ca N Zn N Ca Ca N Zn N Ca Ca N Zn N Ca Ca N Zn N Ca Ca N Zn N Ca Ca N Zn N Ca Ca N Zn N Ca Ca N Zn N Ca Ca N Zn N Ca Ca N Zn N Ca Ca N Zn N Ca Ca N Zn N Ca Ca N Zn N Ca Ca N Zn N Ca Ca N Zn N Ca Te Te As Te As As Te As Te Te Te Te As Te As As Te As Te Te Te Te As Te As As Te As Te Te Te Te As Te As As Te As Te Te Te Te As Te As As Te As Te Te Te Te As Te As As Te As Te Te Te Te As Te As As Te As Te Te Te Te As Te As As Te As Te Te", "substrate_atoms": 160, "positions_from_the_learned_potential_A": [[-7.13, 7.13, 6.76], [-5.35, 8.91, 7.0], [-5.34, 8.91, 8.83], [-5.34, 8.91, 10.65], [-7.13, 7.13, 10.85], [-5.34, 8.91, 13.02], [-3.56, 10.69, 13.23], [-7.13, 7.13, 15.06], [-7.13, 7.13, 16.88], [-5.34, 8.91, 17.09], [-7.13, 7.13, 19.28], [-5.34, 8.91, 19.49], [-5.34, 8.91, 21.32], [-5.34, 8.91, 23.15], [-7.13, 7.13, 23.36], [-5.34, 8.91, 25.53], [-3.56, 10.69, 25.73], [-7.11, 7.12, 27.52], [-7.07, 7.1, 29.32], [-5.31, 8.86, 29.67], [-7.13, 10.69, 6.76], [-5.35, 12.47, 7.0], [-5.34, 12.47, 8.83], [-5.34, 12.47, 10.65], [-7.13, 10.69, 10.85], [-5.34, 12.47, 13.02], [-7.13, 7.13, 13.23], [-7.13, 10.69, 15.06], [-7.13, 10.69, 16.88], [-5.34, 12.47, 17.09], [-7.13, 10.69, 19.28], [-5.34, 12.47, 19.49], [-5.34, 12.47, 21.32], [-5.34, 12.47, 23.15], [-7.13, 10.69, 23.36], [-5.34, 12.47, 25.53], [-7.13, 7.13, 25.7], [-7.15, 10.69, 27.48], [-7.17, 10.69, 29.27], [-5.34, 12.42, 29.64], [-3.56, 3.56, 6.76], [-1.78, 5.35, 7.0], [-1.78, 5.35, 8.83], [-1.78, 5.34, 10.65], [-3.56, 3.56, 10.85], [-1.78, 5.34, 13.02], [-0.0, 7.13, 13.23], [-3.56, 3.56, 15.06], [-3.56, 3.56, 16.88], [-1.78, 5.34, 17.09], [-3.56, 3.56, 19.28], [-1.78, 5.34, 19.49], [-1.78, 5.34, 21.32], [-1.78, 5.34, 23.15], [-3.56, 3.56, 23.36], [-1.78, 5.34, 25.55], [0.0, 7.13, 25.73], [-3.56, 3.56, 27.58], [-3.55, 3.56, 29.4], [-1.78, 5.33, 29.76], [-3.56, 7.13, 6.76], [-1.78, 8.91, 7.0], [-1.78, 8.91, 8.83], [-1.78, 8.91, 10.65], [-3.56, 7.13, 10.85], [-1.78, 8.91, 13.02], [-3.56, 3.56, 13.23], [-3.56, 7.13, 15.06], [-3.56, 7.13, 16.88], [-1.78, 8.91, 17.09], [-3.56, 7.13, 19.28], [-1.78, 8.91, 19.49], [-1.78, 8.91, 21.32], [-1.78, 8.91, 23.15], [-3.56, 7.13, 23.36], [-1.78, 8.91, 25.55], [-3.56, 3.56, 25.75], [-3.55, 7.11, 27.58], [-3.55, 7.11, 29.39], [-1.77, 8.9, 29.76], [-3.56, 10.69, 6.76], [-5.35, 5.35, 7.0], [-5.34, 5.35, 8.83], [-5.34, 5.34, 10.65], [-3.56, 10.69, 10.85], [-5.34, 5.34, 13.02], [-3.56, 7.13, 13.23], [-3.56, 10.69, 15.06], [-3.56, 10.69, 16.88], [-5.34, 5.34, 17.09], [-3.56, 10.69, 19.28], [-5.34, 5.34, 19.49], [-5.34, 5.34, 21.32], [-5.34, 5.34, 23.15], [-3.56, 10.69, 23.36], [-5.34, 5.34, 25.54], [-3.56, 7.13, 25.74], [-3.55, 10.68, 27.56], [-3.55, 10.66, 29.37], [-5.33, 5.32, 29.74], [-10.69, 7.13, 6.76], [-8.91, 8.91, 7.0], [-8.91, 8.91, 8.83], [-8.91, 8.91, 10.65], [-7.13, 14.25, 10.85], [-8.91, 8.91, 13.02], [-7.13, 10.69, 13.23], [-10.69, 7.13, 15.06], [-10.69, 7.13, 16.88], [-8.91, 8.91, 17.09], [-10.69, 7.13, 19.28], [-8.91, 8.91, 19.49], [-8.91, 8.91, 21.32], [-8.91, 8.91, 23.15], [-10.69, 7.13, 23.36], [-8.91, 8.9, 25.52], [-7.12, 10.69, 25.67], [-10.69, 7.13, 27.53], [-0.0, 0.01, 29.34], [-8.91, 8.91, 29.67], [0.0, 3.56, 6.76], [1.78, 5.35, 7.0], [1.78, 5.35, 8.83], [1.78, 5.34, 10.65], [0.0, 3.56, 10.85], [1.78, 5.34, 13.02], [3.56, 7.13, 13.23], [0.0, 3.56, 15.06], [0.0, 3.56, 16.88], [1.78, 5.34, 17.09], [0.0, 3.56, 19.28], [1.78, 5.34, 19.49], [1.78, 5.34, 21.32], [1.78, 5.34, 23.15], [0.0, 3.56, 23.36], [1.78, 5.35, 25.53], [-7.13, 14.25, 25.71], [-0.01, 3.57, 27.52], [-0.01, 3.58, 29.33], [1.76, 5.35, 29.67], [0.0, 7.13, 6.76], [-1.78, 1.78, 7.0], [-1.78, 1.78, 8.83], [-1.78, 1.78, 10.65], [0.0, 7.13, 10.85], [-1.78, 1.78, 13.02], [-0.0, 3.56, 13.23], [0.0, 7.13, 15.06], [0.0, 7.13, 16.88], [-1.78, 1.78, 17.09], [0.0, 7.13, 19.28], [-1.78, 1.78, 19.49], [-1.78, 1.78, 21.32], [-1.78, 1.78, 23.15], [0.0, 7.13, 23.36], [-1.78, 1.78, 25.54], [0.0, 3.56, 25.7], [-0.01, 7.14, 27.56], [-0.02, 7.14, 29.37], [-1.77, 1.77, 29.76], [0.84, 7.22, 53.72], [-9.45, 7.54, 53.17], [-2.96, 4.62, 52.38], [-3.52, 11.31, 52.47], [-0.93, 1.44, 51.88], [-6.13, 12.55, 51.28], [-3.45, 2.63, 50.63], [-5.84, 5.78, 50.67], [2.42, 6.44, 49.97], [-7.89, 6.79, 49.38], [-2.38, 10.75, 48.02], [-1.99, 3.99, 47.37], [-4.46, 11.76, 46.78], [0.32, 0.67, 46.61], [-4.19, 5.01, 46.1], [-2.24, 1.92, 45.5], [-6.75, 6.25, 44.98], [-7.32, 12.99, 44.8], [-0.89, 10.06, 44.22], [1.26, 6.86, 43.58], [-9.21, 7.33, 42.26], [-3.48, 11.26, 41.61], [-0.6, 1.21, 41.01], [-2.95, 4.37, 40.84], [-5.68, 12.28, 40.33], [-5.51, 5.62, 39.74], [2.46, 6.39, 39.21], [-3.47, 2.44, 39.03], [-7.72, 6.63, 38.46], [-2.01, 10.56, 37.81], [-1.85, 3.9, 36.35], [0.32, 0.7, 35.86], [-3.9, 4.92, 35.05], [-4.45, 11.67, 35.37], [-1.78, 1.77, 34.48], [-6.95, 12.83, 34.08], [-0.84, 10.03, 33.24], [-6.68, 6.07, 33.61], [1.58, 6.67, 32.66], [-8.75, 6.97, 32.32], [-0.94, 3.66, 53.72], [-7.67, 11.1, 53.17], [-1.17, 8.19, 52.38], [-5.3, 7.74, 52.47], [0.85, 5.0, 51.88], [-7.91, 8.99, 51.28], [-1.67, 6.2, 50.63], [-4.06, 9.34, 50.67], [0.64, 2.88, 49.97], [-6.11, 10.35, 49.38], [-4.16, 7.19, 48.02], [-0.21, 7.56, 47.37], [-6.24, 8.2, 46.78], [2.1, 4.23, 46.61], [-2.41, 8.57, 46.1], [-0.46, 5.48, 45.5], [-4.96, 9.81, 44.98], [-9.11, 9.43, 44.8], [-2.67, 6.5, 44.22], [-0.52, 3.3, 43.58], [-7.42, 10.89, 42.26], [-5.26, 7.69, 41.61], [1.18, 4.77, 41.01], [-1.17, 7.94, 40.84], [-7.46, 8.71, 40.33], [-3.73, 9.18, 39.74], [0.68, 2.83, 39.21], [-1.68, 6.0, 39.03], [-5.94, 10.2, 38.46], [-3.79, 7.0, 37.81], [-0.06, 7.45, 36.35], [2.03, 4.25, 35.94], [-2.1, 8.49, 35.05], [-6.3, 8.08, 35.36], [-0.04, 5.3, 34.51], [-8.72, 9.29, 34.11], [-2.66, 6.51, 33.24], [-4.89, 9.62, 33.67], [-0.21, 3.11, 32.59], [-6.79, 10.49, 32.11]], "relaxed_positions_A": [[-7.13, 7.13, 6.76], [-5.35, 8.91, 7.0], [-5.34, 8.91, 8.83], [-5.34, 8.91, 10.65], [-7.13, 7.13, 10.85], [-5.34, 8.91, 13.02], [-3.56, 10.69, 13.23], [-7.13, 7.13, 15.06], [-7.13, 7.13, 16.88], [-5.34, 8.91, 17.09], [-7.13, 7.13, 19.28], [-5.34, 8.91, 19.49], [-5.34, 8.91, 21.32], [-5.34, 8.91, 23.15], [-7.13, 7.13, 23.36], [-5.34, 8.91, 25.54], [-3.56, 10.69, 25.74], [-7.1, 7.12, 27.53], [-7.08, 7.11, 29.33], [-5.32, 8.88, 29.67], [-7.13, 10.69, 6.76], [-5.35, 12.47, 7.0], [-5.34, 12.47, 8.83], [-5.34, 12.47, 10.65], [-7.13, 10.69, 10.85], [-5.34, 12.47, 13.02], [-7.13, 7.13, 13.23], [-7.13, 10.69, 15.06], [-7.13, 10.69, 16.88], [-5.34, 12.47, 17.09], [-7.13, 10.69, 19.28], [-5.34, 12.47, 19.49], [-5.34, 12.47, 21.32], [-5.34, 12.47, 23.15], [-7.13, 10.69, 23.36], [-5.34, 12.47, 25.53], [-7.13, 7.13, 25.71], [-7.15, 10.69, 27.53], [-7.15, 10.7, 29.34], [-5.33, 12.44, 29.62], [-3.56, 3.56, 6.76], [-1.78, 5.35, 7.0], [-1.78, 5.35, 8.83], [-1.78, 5.34, 10.65], [-3.56, 3.56, 10.85], [-1.78, 5.34, 13.02], [0.0, 7.13, 13.23], [-3.56, 3.56, 15.06], [-3.56, 3.56, 16.88], [-1.78, 5.34, 17.09], [-3.56, 3.56, 19.28], [-1.78, 5.34, 19.49], [-1.78, 5.34, 21.32], [-1.78, 5.34, 23.15], [-3.56, 3.56, 23.36], [-1.78, 5.34, 25.55], [0.0, 7.13, 25.74], [-3.55, 3.56, 27.6], [-3.55, 3.57, 29.42], [-1.77, 5.34, 29.74], [-3.56, 7.13, 6.76], [-1.78, 8.91, 7.0], [-1.78, 8.91, 8.83], [-1.78, 8.91, 10.65], [-3.56, 7.13, 10.85], [-1.78, 8.91, 13.02], [-3.56, 3.56, 13.23], [-3.56, 7.13, 15.06], [-3.56, 7.13, 16.88], [-1.78, 8.91, 17.09], [-3.56, 7.13, 19.28], [-1.78, 8.91, 19.49], [-1.78, 8.91, 21.32], [-1.78, 8.91, 23.15], [-3.56, 7.13, 23.36], [-1.78, 8.91, 25.55], [-3.56, 3.56, 25.76], [-3.55, 7.11, 27.59], [-3.55, 7.11, 29.41], [-1.77, 8.9, 29.73], [-3.56, 10.69, 6.76], [-5.35, 5.35, 7.0], [-5.34, 5.35, 8.83], [-5.34, 5.34, 10.65], [-3.56, 10.69, 10.85], [-5.34, 5.34, 13.02], [-3.56, 7.13, 13.23], [-3.56, 10.69, 15.06], [-3.56, 10.69, 16.88], [-5.34, 5.34, 17.09], [-3.56, 10.69, 19.28], [-5.34, 5.34, 19.49], [-5.34, 5.34, 21.32], [-5.34, 5.34, 23.15], [-3.56, 10.69, 23.36], [-5.34, 5.34, 25.55], [-3.56, 7.13, 25.76], [-3.54, 10.68, 27.56], [-3.54, 10.67, 29.37], [-5.33, 5.33, 29.72], [-10.69, 7.13, 6.76], [-8.91, 8.91, 7.0], [-8.91, 8.91, 8.83], [-8.91, 8.91, 10.65], [-7.13, 14.25, 10.85], [-8.91, 8.91, 13.02], [-7.13, 10.69, 13.23], [-10.69, 7.13, 15.06], [-10.69, 7.13, 16.88], [-8.91, 8.91, 17.09], [-10.69, 7.13, 19.28], [-8.91, 8.91, 19.49], [-8.91, 8.91, 21.32], [-8.91, 8.91, 23.15], [-10.69, 7.13, 23.36], [-8.91, 8.9, 25.53], [-7.12, 10.69, 25.71], [-10.69, 7.13, 27.55], [0.0, 0.01, 29.36], [-8.91, 8.91, 29.66], [0.0, 3.56, 6.76], [1.78, 5.35, 7.0], [1.78, 5.35, 8.83], [1.78, 5.34, 10.65], [0.0, 3.56, 10.85], [1.78, 5.34, 13.02], [3.56, 7.13, 13.23], [0.0, 3.56, 15.06], [0.0, 3.56, 16.88], [1.78, 5.34, 17.09], [0.0, 3.56, 19.28], [1.78, 5.34, 19.49], [1.78, 5.34, 21.32], [1.78, 5.34, 23.15], [0.0, 3.56, 23.36], [1.78, 5.35, 25.54], [-7.13, 14.25, 25.72], [-0.0, 3.57, 27.55], [0.0, 3.58, 29.36], [1.77, 5.37, 29.67], [0.0, 7.13, 6.76], [-1.78, 1.78, 7.0], [-1.78, 1.78, 8.83], [-1.78, 1.78, 10.65], [0.0, 7.13, 10.85], [-1.78, 1.78, 13.02], [0.0, 3.56, 13.23], [0.0, 7.13, 15.06], [0.0, 7.13, 16.88], [-1.78, 1.78, 17.09], [0.0, 7.13, 19.28], [-1.78, 1.78, 19.49], [-1.78, 1.78, 21.32], [-1.78, 1.78, 23.15], [0.0, 7.13, 23.36], [-1.78, 1.78, 25.55], [-0.0, 3.56, 25.72], [-0.01, 7.14, 27.57], [-0.01, 7.14, 29.38], [-1.77, 1.78, 29.75], [0.85, 7.2, 53.83], [-9.44, 7.52, 53.28], [-2.94, 4.61, 52.49], [-3.51, 11.29, 52.58], [-0.92, 1.42, 51.99], [-6.12, 12.54, 51.39], [-3.44, 2.62, 50.75], [-5.83, 5.76, 50.78], [2.43, 6.43, 50.08], [-7.88, 6.77, 49.5], [-2.36, 10.74, 48.13], [-1.98, 3.98, 47.49], [-4.45, 11.75, 46.89], [0.33, 0.66, 46.72], [-4.18, 5.0, 46.21], [-2.23, 1.9, 45.61], [-6.73, 6.24, 45.09], [-7.31, 12.97, 44.91], [-0.87, 10.04, 44.34], [1.27, 6.85, 43.69], [-9.2, 7.31, 42.37], [-3.47, 11.24, 41.72], [-0.59, 1.2, 41.12], [-2.94, 4.36, 40.95], [-5.67, 12.26, 40.44], [-5.5, 5.61, 39.85], [2.47, 6.38, 39.32], [-3.45, 2.42, 39.14], [-7.71, 6.62, 38.57], [-2.0, 10.55, 37.93], [-1.85, 3.89, 36.4], [0.31, 0.68, 35.88], [-3.89, 4.92, 35.07], [-4.56, 11.7, 35.5], [-1.81, 1.8, 34.53], [-6.98, 12.85, 34.07], [-0.78, 10.0, 33.25], [-6.72, 6.06, 33.76], [1.54, 6.69, 32.7], [-8.74, 6.96, 32.34], [-0.93, 3.64, 53.83], [-7.66, 11.09, 53.28], [-1.16, 8.17, 52.49], [-5.29, 7.73, 52.58], [0.86, 4.98, 51.99], [-7.9, 8.97, 51.39], [-1.66, 6.18, 50.75], [-4.04, 9.33, 50.78], [0.65, 2.86, 50.08], [-6.1, 10.33, 49.5], [-4.15, 7.17, 48.13], [-0.2, 7.54, 47.49], [-6.23, 8.19, 46.89], [2.11, 4.22, 46.72], [-2.4, 8.56, 46.21], [-0.45, 5.47, 45.61], [-4.95, 9.8, 45.09], [-9.09, 9.41, 44.91], [-2.66, 6.48, 44.34], [-0.51, 3.29, 43.69], [-7.41, 10.87, 42.37], [-5.25, 7.68, 41.72], [1.19, 4.76, 41.12], [-1.16, 7.92, 40.95], [-7.45, 8.7, 40.44], [-3.72, 9.17, 39.85], [0.69, 2.81, 39.32], [-1.67, 5.99, 39.14], [-5.92, 10.18, 38.57], [-3.78, 6.99, 37.93], [-0.06, 7.45, 36.42], [2.04, 4.23, 35.96], [-2.09, 8.48, 35.09], [-6.39, 8.12, 35.51], [-0.06, 5.32, 34.59], [-8.74, 9.29, 34.14], [-2.57, 6.49, 33.28], [-4.95, 9.63, 33.81], [-0.25, 3.13, 32.66], [-6.79, 10.46, 32.14]], "largest_force_eV_per_A": 0.029}, "notes_on_the_results": {"warnings": ["In r²SCAN's narrower gaps the two crystals' bands overlap, so charge that passes between them may make the offsets too small."]}, "run_times": ["structure search with the learned potential PET-MAD and D3 (240 atoms): 777 s on 16 vCPUs (AMD EPYC).", "r²SCAN+rVV10 potentials and edges of a bulk crystal in our DFT code, 2 runs (5 to 10 atoms): 6 to 7 s each on 16 vCPUs (AMD EPYC, Intel Xeon).", "HSE06 band edges of a bulk crystal in our DFT code, 2 runs (5 to 10 atoms): 6 to 19 s each on 16 vCPUs (AMD EPYC).", "r²SCAN+rVV10 relaxation of a slab in our DFT code, 3 runs (80 to 240 atoms): 118 to 1,836 s each on 16 vCPUs (AMD EPYC).", "r²SCAN+rVV10 single point of a slab in our DFT code (240 atoms): 785 s on 60 vCPUs (Intel Xeon).", "r²SCAN+rVV10 single point of a slab in our DFT code, 2 runs (80 to 160 atoms): 74 to 247 s each on 16 vCPUs (AMD EPYC, Intel Xeon)."]}